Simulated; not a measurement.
{"property": "energy of slip along a plane", "host": "CdTe", "host_structure": "zinc-blende", "slip": "slip by 1/6[1 1 -2] on (1 1 1), in the glide set", "series": ["The slip by 1/6[1 1 -2] on (1 1 1), in the glide set in zinc-blende crystals", "Slip in zinc-blende CdTe"], "definition": "It's the generalised stacking-fault energy: the excess over the perfect crystal, for each unit of area, as the crystal above a plane slips on that below. Its highest value is the unstable fault energy, and isn't a dislocation's Peierls barrier. On the straight path the atoms and the cell relax only along the normal. No atom relaxes along the vector, and the plane keeps its smallest cell, so a lower route may exist.", "method": "r²SCAN, with plane waves and PAW, in a leaning periodic cell of 12 atoms with no vacuum, and one slip plane in its 23 Å. The learned potential PET-MAD mapped 99 shifts, up to 0.9 Å to either side of the straight path. It found no route over 4% lower, and r²SCAN's top fell by under 2% when it was shaken and freed sideways. The plane waves faded out smoothly about a cutoff of 390 eV, with Gaussian smearing of 0.05 eV, and energies are taken to zero width. It was relaxed on 6×6×1 k-points, and its energy is on 10×10×1. The DFT code's search for lower electronic states ran on each final structure, and included magnetic ones. HSE06, PBEsol and LDA repeated the highest points and the end as single points on r²SCAN's structures, at 300, 300 and 300 eV. The structures were scaled by 0.990 for PBEsol and 0.977 for LDA, which brings the pure host to that functional's own volume. HSE06 took the coarser mesh, and its energies add r²SCAN's change from that to the finer one. There is no spin–orbit coupling, and no vibration or temperature. Neighbours are listed out to 3.46 Å, or to 1.22 times the nearest one's distance if that is more.", "known_errors": "The energy of slip hasn't been checked against measurements. Cells half as long again moved six curves' tops by 0.3% on average. A search on a wider grid, with about four times the points, found no lower unbroken path for any of 20 curves drawn at random.", "geometry_r2SCAN": {"vector_in_the_printed_cells_ang": [2.318, 1.338, 0.0], "its_length_ang": 2.677, "gap_between_the_atomic_planes_ang": 0.946}, "straight_path": {"highest_energy_mJ_per_m2": {"r2SCAN": 503, "HSE06": 492, "PBEsol": 541, "LDA": 600}, "agreement": "The methods agree on the sign. They span 108, or 20% of their mean size.", "its_share_of_the_vector": 0.5, "steepest_slope_r2SCAN_GPa": 6.31, "curve_r2SCAN": {"share_of_the_vector": [0.1, 0.2, 0.3, 0.4, 0.5, 0.6, 0.7, 0.8, 0.9, 1.0], "energy_mJ_per_m2": [94.3, 259, 395, 476, 503, 477, 398, 265, 102, 10.9], "restoring_stress_GPa": [5.8, 5.91, 4.08, 1.99, 0.03, -1.93, -4.0, -5.83, -5.72, 0.0], "expansion_along_the_normal_ang": [0.07, 0.19, 0.28, 0.34, 0.37, 0.35, 0.29, 0.2, 0.08, 0.02], "gap_on_the_mesh_eV": [1.59, 1.36, 1.18, 1.06, 1.02, 1.06, 1.18, 1.36, 1.59, 1.72], "shortest_distance_across_the_plane_ang": ["Te–Cd 2.75", "Te–Cd 2.71", "Te–Cd 2.70", "Te–Cd 2.69", "Te–Cd 2.69", "Te–Cd 2.69", "Te–Cd 2.70", "Te–Cd 2.71", "Te–Cd 2.75", "Te–Cd 2.84"]}, "at_the_highest_point_r2SCAN": {"on_the_coarser_mesh_mJ_per_m2": 502, "nearest_inequivalent_atoms": [{"element": "Te", "height_ang": -4.45, "neighbours_ang": "1 Cd at 2.826, 3 Cd at 2.841", "bader_charge_e": -0.61}, {"element": "Cd", "height_ang": -3.5, "neighbours_ang": "1 Te at 2.816, 3 Te at 2.841", "bader_charge_e": 0.64}, {"element": "Te", "height_ang": -0.68, "neighbours_ang": "2 Cd at 2.692, 1 Cd at 2.816", "bader_charge_e": -0.64}, {"element": "Cd", "height_ang": 0.68, "neighbours_ang": "2 Te at 2.692, 1 Te at 2.800", "bader_charge_e": 0.61}, {"element": "Te", "height_ang": 3.48, "neighbours_ang": "1 Cd at 2.800, 3 Cd at 2.844", "bader_charge_e": -0.61}, {"element": "Cd", "height_ang": 4.44, "neighbours_ang": "1 Te at 2.827, 3 Te at 2.844", "bader_charge_e": 0.62}], "cell_ang": [[4.637, 0.0, 0.0], [2.318, 4.016, 0.0], [1.159, 0.669, 23.082]], "atoms_ang": ["Cd 2.318 1.339 0.406", "Te 2.318 1.339 3.233", "Cd 4.637 2.677 4.194", "Te 4.637 2.677 7.021", "Cd 6.955 4.016 7.971", "Te 6.955 4.016 10.787", "Cd 3.478 2.008 12.155", "Te 3.478 2.008 14.954", "Cd 5.796 3.346 15.913", "Te 5.796 3.346 18.740", "Cd 1.159 0.669 19.701", "Te 1.159 0.669 22.528"]}}, "energy_at_the_straight_path's_end_mJ_per_m2": {"r2SCAN": 10.9, "HSE06": 10.9, "PBEsol": 13.7, "LDA": 16.4}, "perfect_crystal_r2SCAN": {"space_group": "F-43m (216)", "unstrained_cell_to_which_the_indices_refer": {"a_ang": 6.558, "b_ang": 6.558, "c_ang": 6.558, "alpha": 90.0, "beta": 90.0, "gamma": 90.0}, "bulk_modulus_at_fixed_shape_and_sites_GPa": 40, "unstrained_gap_eV": 1.17, "atoms": [{"element": "Cd", "neighbours_ang": "4 Te at 2.839", "bader_charge_e": 0.62}, {"element": "Te", "neighbours_ang": "4 Cd at 2.839", "bader_charge_e": -0.62}]}, "run_times": ["r²SCAN relaxation of the perfect crystal, in the DFT code (2 atoms): 9 s on 8 vCPUs (AMD EPYC).", "a search of paths of slip on the learned potential PET-MAD (6 atoms): 28 s on 16 vCPUs (AMD EPYC).", "r²SCAN single points of the perfect crystal, in the DFT code (12 atoms): 33 s on 8 vCPUs (Intel Xeon).", "r²SCAN relaxations and single points along a slip, in the DFT code, 2 runs (12 atoms): 70 to 291 s each on 16 vCPUs (AMD EPYC, Intel Xeon).", "HSE06 single points on r²SCAN's structures, in the DFT code (12 atoms): 156 s on 16 vCPUs (Intel Xeon).", "PBEsol search for the perfect crystal's volume, in the DFT code (2 atoms): 4 s on 8 vCPUs (AMD EPYC).", "PBEsol single points on r²SCAN's structures, in the DFT code (12 atoms): 37 s on 16 vCPUs (Intel Xeon 6975P-C).", "LDA search for the perfect crystal's volume, in the DFT code (2 atoms): 3 s on 8 vCPUs (AMD EPYC).", "LDA single points on r²SCAN's structures, in the DFT code (12 atoms): 41 s on 16 vCPUs (Intel Xeon 6975P-C)."]}